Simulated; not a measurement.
{"material": "P-3m1 SnS₂(0001) on P4₂/nmc HfO₂(101)", "family": "junctions of semiconductors and insulators", "design": {"substrate": "HfO2 P4_2/nmc", "film": "SnS2", "fit": 1}, "method": "One abrupt interface between two stoichiometric slabs in vacuum, at 0 K, with the film strained to the substrate. Indices are on the axes of each space group's standard setting. Each crystal was relaxed beforehand in r²SCAN+rVV10 in VASP. The learned potential PET-MAD ranked its faces and endings, and with D3 chose the arrangement, and but for magnetic metals and some other magnets set the film's thinning and inner displacements and each slab's far face, which DFT holds as they are. r²SCAN+rVV10 in our DFT code (PAW, 480 eV, dipole correction) relaxed up to 6 Å on each side of the interface, and the same atoms of each slab alone, for up to three pairs of endings. The values are those of the pair with the highest work of separation less the cost of its two cuts, which is the potential's less what the bare slabs gain in DFT. Band edges are those of the unstrained bulk crystals in HSE06, plus any spin–orbit shift from r²SCAN in VASP, lined up by the atoms' potentials in each slab's middle, and followed to the interface along any field there.", "check_against_measurements": {"summary": "The valence offsets were compared with published measurements on 103 pairs, whatever face was measured, and the conduction offsets on 40, many of them derived from measured gaps. They were 0.91 and 0.93 eV off (root mean square). Half of the valence offsets were within 0.38 eV, but 19 missed by over 1 eV, and the worst by 3.9 eV. Sorted afterwards, those with a face that is said to be made neutral by a partly filled plane, or with a warning of a field, did no better than predicting no change, and those with a gap of over 6 eV were about 1.2 eV off. The work and the dipole are unchecked. About a fifth of the library was added after this comparison: most of its magnets, ordered alloys and semimetals, every crystal of over 24 atoms, and those with Pr, Nd or a noble gas.", "properties": {"valence offset": {"bar": "missed, with a mean error in a change of 0.92 eV, against a bar of 0.35 and 1.76 for predicting no change", "least_change_taken_as_resolved": "0.95 eV"}, "conduction offset": {"bar": "missed, with a mean error in a change of 0.70 eV, against a bar of 0.35 and 1.42 for predicting no change", "least_change_taken_as_resolved": "0.95 eV"}}}, "warnings": ["Nothing tests how far the two crystals would react in time, or whether this interface could be grown. Other faces, endings or oxygen contents can give very different values."], "caution": "Some of these results are doubtful; see the notes after them.", "substrate": {"formula": "HfO2", "space_group": "P4_2/nmc", "lattice_lengths_A": [3.564, 3.564, 5.152], "face": "(101)", "cells_in_the_ending": 1, "outer_planes_before_relaxing": "O₂, Hf₂ at 0.9 Å, O₂ at 1.6 Å, O₂ at 3.1 Å", "on_the_relaxed_bare_face": "each element's outermost atom lies at a depth of 0.0 Å for O and 0.8 Å for Hf", "hse06_gap_eV": 6.3, "r2scan_rvv10_gap_without_spin_orbit_coupling_eV": 5.16, "spin_orbit_coupling_included": true, "bare_ionisation_energy_eV": 8.32, "bare_electron_affinity_eV": 2.02}, "film": {"formula": "SnS2", "space_group": "P-3m1", "lattice_lengths_A": [3.664, 3.664, 5.928], "face": "(0001)", "cells_in_the_ending": 1, "outer_planes_before_relaxing": "S, Sn at 1.5 Å, S at 2.9 Å", "on_the_relaxed_bare_face": "each element's outermost atom lies at a depth of 0.0 Å for S and 1.5 Å for Sn", "note": "The lattice lengths are the unstrained crystal's, and the bare levels the strained film's.", "hse06_gap_eV": 2.28, "r2scan_rvv10_gap_without_spin_orbit_coupling_eV": 1.69, "spin_orbit_coupling_included": true, "bare_ionisation_energy_eV": 7.22, "bare_electron_affinity_eV": 4.94}, "fit": "2 cells of SnS₂(0001) on 1 of HfO₂(101), with [11-20] along [010], in 22.3 Å² and 66 atoms; the film is strained by −1.3% and −2.7% in the plane and +2.0% along its normal", "values": {"valence_offset_eV": 0.39, "conduction_offset_eV": -3.63, "work_of_separation_J_per_m2": 0.47, "shortest_distance_across_A": 3.06, "interface_dipole_eV": -0.71, "alignment": "straddling (type I), with the lower conduction edge in SnS₂ and the higher valence edge in SnS₂"}, "standard_errors": {}, "definitions": {"valence_offset_eV": "The film's valence edge less the substrate's.", "conduction_offset_eV": "The film's conduction edge less the substrate's.", "work_of_separation_J_per_m2": "The energy to part the interface into two relaxed slabs, with the film still strained.", "shortest_distance_across_A": "The shortest distance between an atom of the substrate and one of the film.", "interface_dipole_eV": "How far joining raises the film's levels against the substrate's, from where a common vacuum level puts them."}, "search": ["the learned potential PET-MAD, with D3's dispersion, relaxed 32 placings, and has a work of separation of 0.53 J/m² for this one", "HfO₂ ends, before relaxing and in one cell of its face, in O₂, Hf₂ at 0.9 Å, O₂ at 1.6 Å, O₂ at 3.1 Å", "SnS₂ ends, before relaxing and in one cell of its face, in S, Sn at 1.5 Å, S at 2.9 Å"], "other_endings": [], "bonding": "shortest distance across 3.06 Å (S–O, the film's atom first); contacts within 1.17 times their covalent radii and 0.7 Å of both atoms' shortest: S–Hf 9.0 per nm² at 3.17–3.19 Å", "structure": {"cell_A": [[3.564, 0.0, 0.0], [0.0, 6.265, 0.0], [0.0, 0.0, 56.0]], "symbols": "O O Hf Hf O O O O Hf Hf O O O O Hf Hf O O O O Hf Hf O O O O Hf Hf O O O O Hf Hf O O O O Hf Hf O O S Sn S S Sn S S Sn S S Sn S S Sn S S Sn S S Sn S S Sn S", "substrate_atoms": 42, "positions_from_the_learned_potential_A": [[1.77, 5.68, 6.65], [0.0, 2.24, 6.86], [0.01, 4.52, 7.58], [1.78, 1.3, 7.49], [1.79, 3.64, 8.17], [3.56, 0.11, 8.41], [1.78, 1.51, 9.55], [0.0, 4.26, 9.82], [0.0, 0.28, 10.46], [1.78, 3.38, 10.41], [1.78, 5.68, 11.04], [0.0, 2.15, 11.31], [1.78, 3.57, 12.5], [0.0, 0.02, 12.78], [0.0, 2.3, 13.37], [1.78, 5.43, 13.37], [1.78, 1.45, 13.96], [0.0, 4.17, 14.25], [1.78, 5.59, 15.43], [0.0, 2.05, 15.71], [0.0, 4.33, 16.3], [1.78, 1.2, 16.3], [1.78, 3.47, 16.89], [0.0, 6.2, 17.18], [1.78, 1.36, 18.36], [0.0, 4.08, 18.64], [0.0, 0.09, 19.23], [1.78, 3.22, 19.23], [1.78, 5.5, 19.82], [0.0, 1.96, 20.11], [1.77, 3.38, 21.29], [0.0, 6.1, 21.56], [0.01, 2.13, 22.2], [1.78, 5.25, 22.16], [1.79, 1.26, 22.78], [3.55, 4.0, 23.05], [1.76, 5.41, 24.19], [0.01, 1.86, 24.44], [3.56, 4.2, 25.11], [1.82, 1.0, 25.06], [1.79, 3.26, 25.7], [3.52, 6.08, 25.92], [1.77, 1.01, 49.35], [3.55, 2.05, 47.86], [3.55, 6.23, 46.37], [1.77, 1.03, 43.33], [3.55, 2.08, 41.84], [3.55, 6.25, 40.35], [1.77, 1.03, 37.28], [3.55, 2.08, 35.79], [3.55, 6.25, 34.3], [1.77, 5.22, 31.22], [3.56, 6.24, 29.72], [3.56, 4.14, 28.29], [3.55, 4.14, 49.35], [1.77, 5.19, 47.86], [1.77, 3.1, 46.37], [3.55, 4.16, 43.33], [1.77, 5.21, 41.84], [1.77, 3.12, 40.35], [3.55, 4.16, 37.28], [1.77, 5.21, 35.79], [1.77, 3.12, 34.3], [3.56, 2.04, 31.24], [1.78, 3.11, 29.79], [1.77, 1.05, 28.25]], "relaxed_positions_A": [[1.77, 5.68, 6.65], [0.0, 2.24, 6.86], [0.01, 4.52, 7.58], [1.78, 1.3, 7.49], [1.79, 3.64, 8.17], [3.56, 0.11, 8.41], [1.78, 1.51, 9.55], [0.0, 4.26, 9.82], [0.0, 0.28, 10.46], [1.78, 3.38, 10.41], [1.78, 5.68, 11.04], [0.0, 2.15, 11.31], [1.78, 3.57, 12.5], [0.0, 0.02, 12.78], [0.0, 2.3, 13.37], [1.78, 5.43, 13.37], [1.78, 1.45, 13.96], [0.0, 4.17, 14.25], [1.78, 5.59, 15.43], [0.0, 2.05, 15.71], [0.0, 4.33, 16.3], [1.78, 1.2, 16.3], [1.78, 3.47, 16.89], [0.0, 6.2, 17.18], [1.78, 1.36, 18.36], [0.0, 4.08, 18.64], [0.0, 0.09, 19.23], [1.78, 3.22, 19.23], [1.78, 5.5, 19.82], [0.0, 1.96, 20.11], [1.78, 3.37, 21.3], [0.0, 6.12, 21.57], [0.0, 2.14, 22.19], [1.78, 5.25, 22.15], [1.78, 1.26, 22.79], [3.56, 4.02, 23.04], [1.78, 5.41, 24.2], [0.0, 1.89, 24.44], [3.56, 4.21, 25.1], [1.79, 1.02, 25.03], [1.78, 3.27, 25.7], [3.56, 6.11, 25.92], [1.77, 1.03, 49.38], [3.56, 2.08, 47.89], [3.56, 6.26, 46.4], [1.77, 1.05, 43.36], [3.56, 2.1, 41.87], [3.56, 6.28, 40.38], [1.77, 1.05, 37.32], [3.56, 2.1, 35.83], [3.56, 6.28, 34.33], [1.77, 5.23, 31.2], [3.56, 6.26, 29.69], [3.56, 4.15, 28.27], [3.56, 4.16, 49.38], [1.78, 5.21, 47.89], [1.78, 3.12, 46.4], [3.55, 4.19, 43.36], [1.77, 5.23, 41.87], [1.77, 3.15, 40.38], [3.55, 4.19, 37.32], [1.77, 5.23, 35.83], [1.77, 3.15, 34.33], [3.56, 2.05, 31.23], [1.77, 3.12, 29.76], [1.77, 1.07, 28.22]], "largest_force_eV_per_A": 0.061}, "notes_on_the_results": {"warnings": ["The joined cell has rearranged, moving an atom of S in SnS₂ by 2.1 Å, and another search could end elsewhere.", "Alone, the slab of SnS₂ has rearranged, moving an atom of S by 2.0 Å, much as in the joined cell. Its bare levels are that slab's, and the work is measured against it."]}, "run_times": ["structure search with the learned potential PET-MAD and D3 (66 atoms): 182 s on 16 vCPUs (AMD EPYC).", "r²SCAN+rVV10 potentials and edges of a bulk crystal in our DFT code, 2 runs (3 to 6 atoms): 4 s each on 16 vCPUs (AMD EPYC).", "HSE06 band edges of a bulk crystal in our DFT code, 2 runs (3 to 6 atoms): 7 s each on 16 vCPUs (AMD EPYC, Intel Xeon).", "r²SCAN+rVV10 relaxation of a slab in our DFT code, 3 runs (24 to 66 atoms): 16 to 284 s each on 16 vCPUs (AMD EPYC).", "r²SCAN+rVV10 single point of a slab in our DFT code, 3 runs (24 to 66 atoms): 28 to 99 s each on 16 vCPUs (AMD EPYC, Intel Xeon)."]}